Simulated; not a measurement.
{"series": "Local modes of Sn_Hf–H_i in monoclinic HfO₂, by charge", "what_changes": "the charge", "about": "These values are gathered from the members' own records, and the series may have further members that aren't given here. A pair of members is compared in the methods that have both. The methods disagree on it if two put it in opposite orders, each by more than any stated margin, and it's otherwise too close to tell if one is within that margin. Signs are counted likewise. A percentage is null where the mean size is within the margin. Agreement between methods doesn't show that they're right.", "quantities": [{"quantity": "the harmonic wavenumber of the highest local vibrational mode of the defect's light atoms and their neighbours, in cm⁻¹", "methods_and_checks": ["Plane-wave PAW DFT in VASP, by finite displacements, in cells of 64 to 224 sites. Each method relaxes the defect itself, on one fixed lattice. A mode counts as local only outside the host's phonon bands, so a defect with none may still vibrate faster than one whose mode lies in a gap between them. Another method's value is for the mode that is highest in r²SCAN, though it may not be that method's own highest. It's r²SCAN's value times their ratio, which may be from a smaller cell or fewer k-points. A small v is a vacancy. For modes of H, r²SCAN passed a check against 43 measured lines, mostly stretches, in Si, Ge, III–V and II–VI compounds and oxides. Taking the anharmonic fundamental where one is given, it was 3.3% off on average and 12% at worst, and its changes between defects in one host were 15% off, with the right sign in all 61 that were over 3%. Ten of those stretches have only a harmonic value, which was 5% too high on average. With the same anharmonic shifts, HSE06 was about 4% off (mostly too high), PBEsol 6% (mostly too low) and RPBE 3%."], "members": [{"member": "-1", "note": "In r²SCAN it lies 77% above the host's phonon bands. The light atom with the largest share is H (97%), which is nearest to Hf at 2.02 Å and Hf at 2.04 Å.", "r²SCAN": 1451.0, "HSE06": 1420.0, "PBEsol": 1363.0, "RPBE": 1440.0}, {"member": "+1", "note": "In r²SCAN it lies 329% above the host's phonon bands. The light atom with the largest share is H (94%), which is nearest to O at 0.98 Å and Hf at 2.39 Å.", "r²SCAN": 3517.0, "HSE06": 3588.0, "PBEsol": 3305.0, "RPBE": 3446.0}], "agreement": {"margin": 10.0, "all methods": {"on_each_member's_sign": {"agree": 2, "disagree": 0}, "on_each_pair's_order": {"agree": 1, "disagree": 0}}, "HSE06 against r²SCAN": {"on_each_member's_sign": {"agree": 2, "disagree": 0}, "on_each_pair's_order": {"agree": 1, "disagree": 0}, "mean_difference": 20.0, "mean_absolute_difference_as_percent_of_the_mean_size": 2.1, "mean_absolute_difference_in_changes_between_members_as_percent_of_their_mean_size": 4.9}, "PBEsol against r²SCAN": {"on_each_member's_sign": {"agree": 2, "disagree": 0}, "on_each_pair's_order": {"agree": 1, "disagree": 0}, "mean_difference": -150.0, "mean_absolute_difference_as_percent_of_the_mean_size": 6.0, "mean_absolute_difference_in_changes_between_members_as_percent_of_their_mean_size": 6.0}, "RPBE against r²SCAN": {"on_each_member's_sign": {"agree": 2, "disagree": 0}, "on_each_pair's_order": {"agree": 1, "disagree": 0}, "mean_difference": -41.0, "mean_absolute_difference_as_percent_of_the_mean_size": 1.7, "mean_absolute_difference_in_changes_between_members_as_percent_of_their_mean_size": 2.9}}}]}